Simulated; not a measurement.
{"formula": "Ca2N2At", "space_group": "C2/c", "property": "orbital make-up of the electronic states", "method": {"name": "r²SCAN, with Löwdin's projections of the states", "program": "our DFT code", "known_error": "In our tests on 61 crystals, our DFT code and VASP agreed within 0.05 eV on a centre and 1 point on a share nine times in ten, but another choice of orbitals often changes a share by 10 to 60% of itself, and typically moves a centre by 0.1 eV, or by 0.3 for an early metal's d and 0.7 for a metal's p."}, "notes": ["Our DFT code projects the states on free atoms' orbitals, made orthogonal by Löwdin's method, and our own script averages over energy, so counts and shares are approximate.", "A shell's centre is the mean energy of the middle 80% of its filled states, over all its element's atoms, and its marks are the means around their 10% and 90% points. Its count includes its share of the bonds, so a formally empty shell has one too.", "What a shell has below the lowest energy that is counted, as in the 2s bands of N, O and F, is left out, so its count can be short.", "Energies are from the valence-band top, and states are counted down to −12 eV. A shell may have gaps between its marks, so its centre is a mean and needn't be a level. Weight in a distant band can pull a mark far out, and the centre too.", "The shares of the highest filled and the lowest empty state are means over any states that are degenerate with them. Those within 0.3 eV can differ, since a flatter band nearby can outweigh that state.", "The rest of the states lies in shells that aren't named, such as most elements' outer s, or in no orbital, as between the atoms. Most metals' empty p shells aren't projected on, so their neighbours' counts and shares take in part of that weight.", "The empty d shell of Ca is projected on for the shares, and not for the counts.", "The d shell of Ca is wide enough to take in part of the neighbours' states, so its weight in the filled states can be too high.", "These states are calculated without spin–orbit coupling, which would split At 6p.", "The remaining notes are on the crystal's structure and ground state.", "Nearly all the compounds of At from which the hull is built are copies of like elements' compounds, so a missing competing phase is likelier than usual.", "Spin–orbit coupling, left out unless a result names it, is strong in At. In our r²SCAN tests it raised four astatides' formation energies by 0.2 eV per At atom, lowered KAtF₄'s by as much, and narrowed the astatides' gaps by up to 0.9 eV.", "r²SCAN can choose the wrong magnetic order, or give one to a crystal that really has none."], "caution": "The crystal's structure or ground state is in some doubt; see the notes after the results.", "structure": {"cell": {"a": 15.089, "b": 4.27, "c": 6.712, "beta": 100.91}, "sites": [["Ca", "8f", 0.1662, 0.2248, 0.1677], ["N", "8f", 0.2277, 0.3738, 0.5248], ["At", "4e", 0, 0.7479, 0.25]], "relaxed_in": "r²SCAN", "starting_structure": "a guess, made by putting other elements into another crystal's structure, with its cell estimated from like compounds, by learned potentials and a fit to DFT's volumes"}, "values": {"filled_shells": {"N 2p": {"electrons_per_atom": 4.0, "centre_eV": -4.72, "lower_mark_eV": -7.7, "upper_mark_eV": -0.6}, "At 6p": {"electrons_per_atom": 5.6, "centre_eV": -4.01, "lower_mark_eV": -5.2, "upper_mark_eV": -2.6}}, "shares_within_0.3_eV_of_the_valence_band_top_percent": {"N 2p": 72, "Ca 3d": 24, "At 6p": 1, "the rest": 3}, "shares_within_0.3_eV_of_the_conduction_band_bottom_percent": {"N 2p": 65, "Ca 3d": 28, "At 6p": 2, "the rest": 5}, "shares_of_the_highest_filled_state_percent": {"N 2p": 76, "Ca 3d": 20, "the rest": 4}, "shares_of_the_lowest_empty_state_percent": {"N 2p": 65, "Ca 3d": 29, "At 6p": 1, "the rest": 5}}, "ground_state": {"method": "r²SCAN", "program": "our DFT code", "energy_above_hull_meV_per_atom": 29, "magnetic_order": "antiferromagnetic"}, "notes_on_the_results": {"notes": ["The remaining notes are on the crystal's structure and ground state.", "In its magnetic order, a distortion shifts atoms by up to 0.01 Å, which is averaged out in the structure that is given.", "In r²SCAN, a gap as narrow as this crystal's is often half the real one, or less."]}, "run_times": {"this_property": ["Our DFT code, r²SCAN single point with density of states, 2 runs (20 atoms, 80 k-points, 504-point k-mesh for the density of states, spin-polarised): 5.0 to 6.0 min each on 16 vCPUs (Intel Xeon).", "Of these, the runs added for the analysis of the shells (methods run: r²SCAN) used 96 vCPU-minutes.", "Of these, the runs added for the analysis of the band edges (methods run: r²SCAN) used 79 vCPU-minutes.", "A calculation may also rest on runs that weren't added for it."]}}